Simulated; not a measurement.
{"what": "One Ar atom of 15 eV hits a free monolayer of h-BN, along the normal, as an ion from a plasma would", "aimed_at": "a point 0.1 Å from the highest B atom", "series": "Other records change one of the energy, the projectile, the angle, the aim and the surface.", "method": "Born–Oppenheimer dynamics on r²SCAN forces from plane-wave PAW DFT in VASP, at a cutoff of 400 eV, with the PAW files B_GW, N_GW_new and Ar_GW, the Γ point, Gaussian smearing of 0.08 eV and no dipole correction. Our script moved the atoms by velocity Verlet, with a varying time step. The slab was relaxed in r²SCAN, to forces of 0.01 eV/Å, and starts at rest, with no thermal or zero-point motion. The Ar arrives as a neutral atom with 15 eV far from the surface, and stands for an ion that has been neutralised on its way in. Atoms over 8.1 Å to the side of the first contact have a weak friction, which takes up what would have spread sideways, unless the projectile has touched them or they're off their sites. Spin-polarised states are tried as atoms come loose. They're also tried every 70 steps while a bond is broken. If a trial's state is lower, and the atom or group that gains the moment is loose, that gets the difference back as motion, having been pulled back by too high a state. Otherwise the difference is lost. Whatever comes clear of the slab is taken out of the cell, and its energy is corrected for the rest of its way by calculating it and the slab apart. The run ends 60 fs after the last atom had 1 eV or was on its way out, or at a limit of time or steps. It goes on for up to 510 fs after the hardest collision while a halogen, or a projectile heavier than He, is driven in and most of the energy is potential, since it may then rebound. If a bond has changed, or the slab has gained or lost an atom, it's then relaxed with its back held, which is a sudden quench.", "surface": "The sheet has the bulk crystal's lattice, and hangs free. The cell is B₇₅N₇₅, over 406 Å², and 0.0 Å thick.", "known_errors": "This is one trajectory, and no yield or mean. The first collision changes smoothly with the aim and the energy, but what leaves and what damage stays can change wholly with a shift of a few tenths of an Å, as a real surface's vibrations would bring. The surface is undamaged, where one under a plasma is soon disordered. The electrons stay in their ground state, so an ion's neutralisation energy and any heating of the electrons are left out. The usual cells' sizes and frictions were tested with the learned potential NEP89 and a ZBL repulsion, on 780 impacts of Ar at 25 to 75 eV on 13 surfaces, against cells of about 800 to 1,500 atoms, which for the amorphous ones were wider but no deeper. The projectile's fate was the same in 97%, and the energy that it kept differed by a mean 0.4% of the impact's. Where either cell lost an atom off its top, both lost as many in about 70%. The counts of broken bonds differed by 28% of their mean. The sheet has no substrate, which would stiffen it, and could catch or send back what passes through. This sort of impact hasn't been checked against measurements.", "depths": "Depths count down from the host's top, which is the highest atom of its own elements in the slab at rest, outside any loose molecule, and are negative above that. Bonds are judged by distance.", "first_atoms_near_the_line_of_flight_in_r²SCAN": [{"atom": "B", "depth_Å": 0.0, "off_the_line_by_Å": 0.1, "bonded_to": "3 N", "its_shortest_bond_Å": 1.44, "Bader_charge_e": 2.22}, {"atom": "N", "depth_Å": 0.0, "off_the_line_by_Å": 1.38, "bonded_to": "3 B", "its_shortest_bond_Å": 1.44, "Bader_charge_e": -2.21}, {"atom": "N", "depth_Å": 0.0, "off_the_line_by_Å": 1.41, "bonded_to": "3 B", "its_shortest_bond_Å": 1.44, "Bader_charge_e": -2.22}, {"atom": "N", "depth_Å": 0.0, "off_the_line_by_Å": 1.54, "bonded_to": "3 B", "its_shortest_bond_Å": 1.44, "Bader_charge_e": -2.22}], "outcome_in_r²SCAN": "The Ar is reflected, and keeps 0.87 eV (5.8% of its energy). Nothing else leaves within 193 fs. No bond is left broken or new.", "the_trajectory_in_r²SCAN": {"fs": 193, "steps": 86, "the_projectile's_greatest_depth_Å": -1.13, "its_closest_approaches_Å": {"B": 1.54, "N": 2.1}, "what_came_clear": [{"what": "Ar", "through": "the top", "clear_after_fs": 133, "kinetic_energy_far_away_eV": 0.87, "degrees_from_the_normal": 1, "turned_by_degrees": 179, "cost_of_the_rest_of_its_way_when_taken_out_eV": 0.02}], "greatest_kinetic_energy_of_one_of_the_slab's_atoms_eV": {"B": {"in_the_trajectory": 1.99, "from_a_head-on_collision_of_two_free_atoms": 10.06}, "N": {"in_the_trajectory": 1.99, "from_a_head-on_collision_of_two_free_atoms": 11.53}}, "where_the_energy_is_at_the_end_eV": {"the_motion_of_all_that_left": 0.87, "the_motion_of_all_that_stayed": 7.09, "potential_energy": 6.18, "taken_up_by_friction": 0.93, "lost_by_the_total's_error": -0.09}, "some_steps": {"columns": ["fs", "the projectile's depth, Å", "its kinetic energy, eV", "its nearest atom, Å", "the slab's kinetic energy, eV", "the potential energy, eV"], "rows": [[1.3, -3.49, 15.03, "B 3.49", 0.0, -0.03], [8.9, -2.84, 14.9, "B 2.84", 0.0, 0.1], [16.6, -2.2, 13.67, "B 2.22", 0.03, 1.3], [26.2, -1.5, 6.99, "B 1.62", 1.09, 6.92], [29.8, -1.32, 3.52, "B 1.54", 2.78, 8.72], [61.9, -1.39, 0.73, "B 2.97", 6.0, 8.25], [91.5, -1.99, 0.89, "B 3.45", 8.34, 5.72], [121.1, -2.61, 0.9, "B 3.62", 7.77, 6.09], [163.0, null, null, null, 6.4, 7.29]]}}, "the_hardest_collision": {"about": "The step with the greatest force on the projectile, before anything had left. Its potential energy counts from the slab at rest and the projectile far away, and is a single point in each method on r²SCAN's structures.", "fs": 29.8, "depth_Å": -1.32, "nearest_atom": "B", "distance_Å": 1.54, "r²SCAN_force_eV_per_Å": 20.8, "the_projectile's_kinetic_energy_eV": 3.52, "potential_energy_eV": {"r²SCAN": 8.72, "r²SCAN+rVV10": 8.57, "PBEsol": 8.04, "RPBE": 9.1}, "the_methods'_spread": "1.06 eV, which is 7% of the impact's energy", "potential_energy_in_tests_eV": {"r²SCAN with a cutoff of 600 eV": 8.68}}, "tests": [{"test": "The whole impact again in PBEsol, on the slab relaxed in that at the same lattice", "outcome": "The Ar is reflected, and keeps 0.80 eV (5.4% of its energy). Nothing else leaves within 196 fs. No bond is left broken or new.", "the_projectile's_greatest_depth_Å": -1.1, "the_fastest_recoil_eV": 2.3}, {"test": "The whole impact again in RPBE, on the slab relaxed in that at the same lattice", "outcome": "The Ar is reflected, and keeps 1.10 eV (7.3% of its energy). Nothing else leaves within 183 fs. No bond is left broken or new.", "the_projectile's_greatest_depth_Å": -1.13, "the_fastest_recoil_eV": 2.03}], "starting_structure": {"about": "36 atoms at and beneath the first contact, relaxed in r²SCAN. All places are in Cartesian Å, with x and y from the aim, and z from the host's top. The line of flight crosses x = y = 0 at z = 0.00.", "cell": [[18.754, -10.828, 0.0], [0.0, 21.655, 0.0], [0.0, 0.0, 14.0]], "r²SCAN_gap_on_these_k-points_eV": 5.44, "atoms": ["B -0.09 -0.03 0.00", "N 1.16 -0.76 0.00", "N -0.09 1.41 0.00", "N -1.34 -0.76 0.00", "B 2.41 -0.03 0.00", "B 1.16 2.13 0.00", "B 1.16 -2.20 0.00", "B -1.34 2.13 0.00", "B -1.34 -2.20 0.00", "B -2.59 -0.03 0.00", "N 2.41 1.41 0.00", "N -0.09 -2.92 0.00", "N -2.59 1.41 0.00", "N 3.66 -0.76 0.00", "N 1.16 3.58 0.00", "N 2.41 -2.92 0.00", "N -1.34 3.58 0.00", "N -2.59 -2.92 0.00", "N -3.84 -0.76 0.00", "B 3.66 2.13 0.00", "B 3.66 -2.20 0.00", "B -0.09 4.30 0.00", "B -0.09 -4.36 0.00", "B -3.84 2.13 0.00", "B -3.84 -2.20 0.00", "B 4.91 -0.03 0.00", "B 2.41 4.30 0.00", "B 2.41 -4.36 0.00", "B -2.59 4.30 0.00", "B -2.59 -4.36 0.00", "B -5.10 -0.03 0.00", "N 4.91 1.41 0.00", "N 3.66 3.58 0.00", "N 1.16 -5.09 0.00", "N -3.84 3.58 0.00", "N -1.34 -5.09 0.00"]}, "run_times": ["r²SCAN relaxation in VASP (150 atoms): 1,069 s on 32 vCPUs (AMD EPYC).", "single points of a free atom or molecule in VASP, in several spin states (r²SCAN), 2 runs (1 atoms): 32 to 34 s each on 16 vCPUs (AMD EPYC, Intel Xeon).", "a leg of a r²SCAN trajectory in VASP, 2 runs (151 atoms): 1,062 to 7,321 s each on 32 vCPUs (AMD EPYC).", "single points in VASP (r²SCAN, r²SCAN+rVV10, PBEsol, RPBE), 2 runs (150 to 151 atoms): 349 to 364 s each on 32 vCPUs (AMD EPYC, Intel Xeon).", "single points of a free atom or molecule in VASP, in several spin states (r²SCAN, r²SCAN+rVV10, PBEsol, RPBE) (1 atoms): 54 s on 16 vCPUs (AMD EPYC).", "r²SCAN single point in VASP, with Bader's charges by critic2 (150 atoms): 297 s on 32 vCPUs (Intel Xeon).", "PBEsol relaxation in VASP (150 atoms): 307 s on 32 vCPUs (AMD EPYC).", "single points of a free atom or molecule in VASP, in several spin states (PBEsol) (1 atoms): 13 s on 16 vCPUs (AMD EPYC).", "a leg of a PBEsol trajectory in VASP (151 atoms): 4,288 s on 32 vCPUs (AMD EPYC).", "RPBE relaxation in VASP (150 atoms): 306 s on 32 vCPUs (AMD EPYC).", "single points of a free atom or molecule in VASP, in several spin states (RPBE) (1 atoms): 24 s on 16 vCPUs (AMD EPYC).", "a leg of a RPBE trajectory in VASP (151 atoms): 3,417 s on 32 vCPUs (AMD EPYC).", "single point in VASP (r²SCAN), 2 runs (150 to 151 atoms): 419 to 420 s each on 32 vCPUs (AMD EPYC)."]}